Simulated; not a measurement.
{"film": "amorphous In–Ga oxide (In:Ga = 1:5)", "defect": "one added Cl", "series": "Added Cl atoms in amorphous In–Ga oxide (In:Ga = 1:5), from site to site", "method": "Plane-wave PAW DFT in our DFT code, at the one k-point (¼, ¼, ¼) and at the film's own fixed lattice. r²SCAN found the structures, with the middle of a smooth cutoff at 330 eV in the searches and then at 540 eV. HSE06, DD-PBE0 and HISS are single points at those structures, at 510 eV. DD-PBE0 has 1/ε∞ = 0.298 of exact exchange, by the film's calculated ε∞, and HISS is a double range-separated hybrid. An even number of electrons was relaxed without spin, and then tested for a lower magnetic state in r²SCAN, but not in the hybrids. \"HSE06, relaxed\" is no single point, but has each structure converged again in HSE06. At each charge DFT relaxed starting structures about the site. Where a first round of those gave a form of the wanted sort, with an even number of electrons, a learned potential proposed more. The lowest form of that sort was taken, which needn't be the lowest in the cell. Where hops were searched, it then settled, step by step, into any lower minimum that it reaches with its charge kept, either over less than 0.2 eV or, if that minimum is no hop away, by a way no higher than its lowest hop. The film wasn't annealed about it. Only the ion Cl⁻ was searched, between the film's atoms or in the place of an O that it pushes out. The first starts lay within about 3.5 Å of the chosen O, and were followed wherever they relaxed to. A hop moves the defect by over 1.5 Å, or changes which anions are bonded to each other. It keeps its charge all the way, and in r²SCAN has a barrier back of at least 0.15 eV. Ways on which the charge leaves for a band weren't aimed at, and don't count. A move of under 2.5 Å counts only if the ion both loses a metal and gains one. Changing places with an O was hardly searched. A hop may only cross the void that it's in, and leaving that can take several times as much, so the lowest doesn't show how mobile it is. A hop's barrier is r²SCAN's highest saddle over the start, with no zero-point energy or correction for images. Where it has several, those within 0.1 eV of that one were tested too, and some lower ones, as where its prefactor is large. Its rate adds the waiting time over any of them that lengthens the wait by a quarter or more in some method. An untested one may still be the slowest. A rate is along that one way, and counts no time in any minimum but the start. A hop's end may fall further. A single hop may be undone, so these aren't the activation energies of diffusion. Climbing-image nudged elastic bands (NEBs) ran towards the likeliest neighbouring minima. A saddle was sought at each hump, and any that converged was relaxed down both sides, until saddles, or NEBs with no hump, joined the two ends, or a few rounds had run. The lowest hops found are given, with each sort of end in turn. Rates are from harmonic transition-state theory with quantum modes and no thermal expansion, times Skodje and Truhlar's tunnelling factor for a parabolic barrier. A prefactor is one saddle's rate divided by exp(−barrier/kT), so it includes the zero-point energy, which the barrier leaves out. Every method's rate has r²SCAN's prefactor, in which any other mode within 15 cm⁻¹ of zero counts as 15. The modes are the whole cell's, at the lower cutoff. Structures and charges are r²SCAN's. A way that was still unjoined after a few rounds of NEBs was dropped, unless those put it under every joined hop, in which case more were run. In, Ga and Zn count as bonded to O, F or N within 2.65, 2.35 and 2.5 Å, and to Cl within 0.35 more. Two anions are bonded within 2.1 Å, or 2.3 with Cl. A metal's count of O leaves out an added O₂. Its bond to O is broken or made if it passes that length by 0.15 Å on both sides.", "film's_making": "The film is modelled by 8 cubic, periodic and stoichiometric cells of 180 atoms, with no surface and no hydrogen of their own. A learned potential cooled each from a melt, at 10 K/ps from 1,900 to 700 K, at no pressure. r²SCAN relaxed the cells to zero pressure, though a cube keeps a shear stress of about 1 GPa, and aged them: it put a vacancy (neutral, and +2) or a proton at each O, or a hydride beside each metal atom, relaxed, undid that and relaxed again, and kept any form that was over 0.04 eV lower with no O–O or metal–metal bond. A wider search can still find lower ones. A sputtered or ALD film isn't made so, and its structure may differ.", "known_errors": "At 14 sites of seven such defects in two compositions, r²SCAN's search was repeated with about twice the starts and paths. Two, of F and Cl in an O's place, found lower starts and hadn't ended. Of the others' 14 lowest barriers, eight stayed within 0.05 eV, and six fell, by 3 to 23%, so a lower hop is often missed. Converged again in cells four times as large, in r²SCAN at the lower cutoff, 13 barriers moved by 0.06 eV (root mean square; 4% of their mean), and one of them by about 20%. Another, which moves 26 atoms, didn't converge there. At the same structures, 94 r²SCAN barriers, none of them O₂'s, differed in VASP by 0.05 eV (root mean square; 4% of their mean), and the oxide ion's by 9%. Against the RPA at the same structures, 131 barriers of F, Cl, N₂ and the oxide ion differed by 8% in r²SCAN, 4% in HSE06, 5% in DD-PBE0 and 14% in HISS (root mean squares, over their mean of 1.3 eV). These defects' prefactors weren't tested, and nor was the harmonic approximation.", "lab_check": "We know of no measured barrier or rate that is surely this defect's, so these values are unchecked.", "cell": {"atoms": "In12 Ga60 O108", "side_Å": 12.98, "film's_density_g/cm³": 5.5}, "site": "cell 8, site 99, an O that was chosen at random, apart from its cell's others", "charges": [{"charge": "−1", "start": {"it_is": "a chloride ion", "its_anions": [{"atom": "Cl", "its_metals_(and_how_many_O_each_has)": "Ga at 2.33 Å (4 O), Ga at 2.67 Å (4 O)", "Bader_charge_e": -0.7}]}, "search": "21 relaxations at neighbouring places, 29 NEBs and 16 saddles, some of which may be the same", "hops": [{"hop": "Cl moves to another place", "its_move_Å": 2.06, "its_metals": {"kept": "none", "lost": "Ga2", "gained": "Ga2"}, "saddles_on_the_way": 1, "film's_change": {"furthest_move": "Cl by 2.06 Å", "move_over_0.5_Å": "1 Cl, 8 O, 3 Ga and 1 In", "bonds_broken": "1 In–O and 3 Ga–O", "bonds_made": "2 In–O and 4 Ga–O"}, "saddle": {"its_unstable_mode_moves_most": "O", "its_anions": [{"atom": "Cl", "its_metals_(and_how_many_O_each_has)": "Ga at 2.34 Å (3 O), Ga at 2.43 Å (4 O)", "Bader_charge_e": -0.66}], "moving_O's_metals": "Ga at 1.85 Å (4 O), Ga at 1.88 Å (5 O), Ga at 2.06 Å (6 O)", "atoms_within_3.5_Å_of_the_moving_O_xyz": "O 0.00 0.00 0.00; Ga -1.84 -0.10 0.18; Ga 1.48 -1.06 -0.46; Ga 0.45 1.12 1.67; O -1.50 1.36 1.42; O 2.06 -0.40 1.34; O 2.14 0.36 -1.46; Ga 1.18 1.88 -1.55; Cl -1.30 -2.37 -0.53; O 0.88 2.62 0.13; O -0.57 2.25 -2.01; O 1.61 -2.72 0.43; O -3.06 0.50 -1.14; O -3.09 -0.76 1.42", "imaginary_wavenumber_cm⁻¹": 50}, "end": {"it_is": "a chloride ion", "its_anions": [{"atom": "Cl", "its_metals_(and_how_many_O_each_has)": "Ga at 2.25 Å (3 O), Ga at 2.37 Å (4 O)", "Bader_charge_e": -0.64}]}, "end_over_the_start_eV": {"r²SCAN": 2.24, "HSE06": 2.34, "DD-PBE0": 2.4, "HISS": 2.62, "HSE06, relaxed": 2.32}, "barrier_eV": {"r²SCAN": 2.41, "HSE06": 2.51, "DD-PBE0": 2.57, "HISS": 2.75, "HSE06, relaxed": 2.51}, "barrier's_range_across_methods": {"eV": 0.34, "percent_of_their_mean": 13}, "zero-point_change_eV": -0.04, "rates": {"100 °C": {"prefactor_THz": 15.0, "log10_of_the_rate_per_second": {"r²SCAN": -19.4, "HSE06": -20.7, "DD-PBE0": -21.5, "HISS": -24.0, "HSE06, relaxed": -20.7}, "range_in_decades": 4.6}, "250 °C": {"prefactor_THz": 13.0, "log10_of_the_rate_per_second": {"r²SCAN": -10.1, "HSE06": -11.0, "DD-PBE0": -11.6, "HISS": -13.4, "HSE06, relaxed": -11.1}, "range_in_decades": 3.3}, "400 °C": {"prefactor_THz": 12.0, "log10_of_the_rate_per_second": {"r²SCAN": -5.0, "HSE06": -5.7, "DD-PBE0": -6.1, "HISS": -7.5, "HSE06, relaxed": -5.7}, "range_in_decades": 2.6}}, "notes": ["Much of the cell rearranges on the way, so its barrier and prefactor may depend strongly on the cell's size."]}, {"hop": "Cl changes places with an O", "its_move_Å": 3.71, "its_metals": {"kept": "Ga", "lost": "Ga", "gained": "InGa"}, "saddles_on_the_way": 1, "film's_change": {"furthest_move": "Cl by 3.71 Å", "move_over_0.5_Å": "1 Cl and 1 O", "bonds_broken": "1 In–O"}, "saddle": {"its_unstable_mode_moves_most": "Cl", "its_anions": [{"atom": "Cl", "its_metals_(and_how_many_O_each_has)": "Ga at 2.33 Å (4 O), Ga at 2.49 Å (4 O), Ga at 2.55 Å (4 O), Ga at 2.69 Å (4 O)", "Bader_charge_e": -0.69}], "atoms_within_3.5_Å_of_the_moving_Cl_xyz": "Cl 0.00 0.00 0.00; Ga -1.36 1.42 -1.25; Ga 1.11 -2.00 0.98; Ga -1.66 -1.81 -0.68; Ga 0.43 2.23 1.44; O -0.04 -2.68 -0.32; O -0.70 2.64 -0.01; O -2.28 -0.31 -1.57; O 1.88 1.18 1.71; O 2.64 -1.23 0.27; O 0.15 -1.77 2.51; O -0.53 1.38 2.89; Ga 3.26 0.68 0.67", "imaginary_wavenumber_cm⁻¹": 79}, "end": {"it_is": "a chloride ion", "its_anions": [{"atom": "Cl", "its_metals_(and_how_many_O_each_has)": "Ga at 2.39 Å (4 O), In at 2.43 Å (5 O), Ga at 2.47 Å (4 O)", "Bader_charge_e": -0.69}]}, "end_over_the_start_eV": {"r²SCAN": 1.39, "HSE06": 1.3, "DD-PBE0": 1.29, "HISS": 1.26, "HSE06, relaxed": 1.3}, "barrier_eV": {"r²SCAN": 2.92, "HSE06": 2.9, "DD-PBE0": 2.95, "HISS": 3.08, "HSE06, relaxed": 2.9}, "barrier's_range_across_methods": {"eV": 0.18, "percent_of_their_mean": 6}, "zero-point_change_eV": -0.02, "rates": {"100 °C": {"prefactor_THz": 16.0, "log10_of_the_rate_per_second": {"r²SCAN": -26.2, "HSE06": -26.0, "DD-PBE0": -26.6, "HISS": -28.4, "HSE06, relaxed": -25.9}, "range_in_decades": 2.5}, "250 °C": {"prefactor_THz": 15.0, "log10_of_the_rate_per_second": {"r²SCAN": -15.0, "HSE06": -14.8, "DD-PBE0": -15.2, "HISS": -16.5, "HSE06, relaxed": -14.7}, "range_in_decades": 1.8}, "400 °C": {"prefactor_THz": 15.0, "log10_of_the_rate_per_second": {"r²SCAN": -8.7, "HSE06": -8.6, "DD-PBE0": -8.9, "HISS": -9.9, "HSE06, relaxed": -8.5}, "range_in_decades": 1.4}}}], "barriers_of_the_other_hops_that_were_found,_in_r²SCAN_at_the_lower_cutoff_eV": [3.1]}], "note_on_the_runs": "A run of rough relaxations has up to four, with the time of all and the steps of the longest.", "run_times": ["rough r²SCAN relaxations of a search, in our DFT code, 6 runs (181 atoms): 122 to 1,151 s each on 4 vCPUs (AMD EPYC, AMD EPYC 9755).", "rough r²SCAN bands, with their saddles and descents, in our DFT code, 29 runs (181 atoms): 199 to 3,450 s each on 4 vCPUs (AMD EPYC, AMD EPYC 9755, Intel Xeon).", "r²SCAN saddle search and single point, in our DFT code, 2 runs (181 atoms): 205 to 230 s each on 8 vCPUs (AMD EPYC).", "single points in HSE06, DD-PBE0, HISS, with the search for lower states, in our DFT code, 4 runs (181 atoms): 40 to 41 s each on one H100.", "HSE06 saddle search and single point, in our DFT code, 2 runs (181 atoms): 30 to 47 s each on one H100.", "r²SCAN relaxation and single point, in our DFT code, 2 runs (181 atoms): 204 to 257 s each on 8 vCPUs (AMD EPYC, AMD EPYC 9755).", "HSE06 relaxation and single point, in our DFT code, 2 runs (181 atoms): 23 to 24 s each on one H100.", "the whole cell's rough r²SCAN force constants, by finite differences, in our DFT code, 3 runs (181 atoms): 185 to 197 s each on one H100."]}